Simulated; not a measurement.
{"formula": "Ba2InAlO5", "space_group": "Imma", "property": "effective masses", "method": {"name": "r²SCAN without spin–orbit coupling or phonons, as the bare bands' conductivity masses, averaged over each edge's carriers at 300 K", "program": "The DFT code and BoltzTraP2 26.3.1", "known_error": "In our tests against HSE06 with spin–orbit coupling, r²SCAN's mean masses were 8% off for the electrons of 12 semiconductors and 13% off for the holes of nine, which were mostly too light."}, "notes": ["A carrier's mass is the harmonic mean over directions.", "The distance to the next band is the least at one k-point, among the states within 0.1 eV of the edge.", "Values are capped at 50 mₑ. A heavier mass is only rough, and the interpolation's noise can make it far too light.", "Coordinates of k are in the reciprocal axes of the conventional cell.", "The remaining notes are on the crystal's structure and ground state.", "The gap of an oxide of Zn, Cd, In or tetravalent Sn in r²SCAN is often half the real one."], "caution": "The crystal's structure or ground state is in some doubt; see the notes after the results.", "structure": {"cell": {"a": 5.86, "b": 15.33, "c": 6.135}, "sites": [["Ba", "8h", 0, 0.1199, 0.5138], ["In", "4a", 0, 0, 0], ["Al", "4e", 0, 0.25, 0.0803], ["O", "4c", 0.25, 0.25, 0.25], ["O", "8g", 0.25, 0.0098, 0.25], ["O", "8h", 0, 0.1504, 0.9407]], "relaxed_in": "r²SCAN", "starting_structure": "a guess, made by putting other elements into another crystal's structure, and relaxing or resizing it with learned potentials"}, "values": {"electron_mass_mₑ": 0.32, "electron_masses_by_direction_mₑ": {"along c": 0.3, "along a": 0.32, "along b": 0.33}, "electron_density_of_states_mass_mₑ": 0.31, "effective_density_of_conduction_states_at_300_K_per_cm3": 4.4e+18, "conduction_bottom_at": "Γ", "distance_to_the_next_conduction_band_eV": 1.46, "hole_mass_mₑ": 0.73, "hole_masses_by_direction_mₑ": {"along a": 0.4, "along c": 0.62, "along b": "over 50"}, "hole_density_of_states_mass_mₑ": 1.9, "effective_density_of_valence_states_at_300_K_per_cm3": 6.8e+19, "valence_top_at": "zone-boundary point k = (0, 1, 0)", "distance_to_the_next_valence_band_eV": 0.6}, "ground_state": {"method": "r²SCAN", "program": "dft", "energy_above_hull_meV_per_atom": 0, "magnetic_order": "none"}, "notes_on_the_results": {"notes": ["The valence band comes within 0.02 eV of its top at Γ too.", "Holes, whose edge lies at the zone-boundary point k = (0, 1, 0): 0.40 mₑ along a, 0.62 along c and 18000 along b, with a harmonic mean of 0.73. Their band comes within 0.02 eV of that edge at Γ, where the gap counts as direct. Their density-of-states mass, with all bands and valleys, is 1.94 mₑ. At the edge's own wavevector, the next band lies 0.68 eV lower. Among the states within 0.1 eV of the edge, that vertical distance falls to about 0.60 eV.", "The remaining notes are on the crystal's structure and ground state.", "Learned potentials relaxed some other structures of this formula and put them higher, and DFT didn't calculate them, so one may still be lower."]}, "run_times": {"this_property": ["r²SCAN single point with band energies, 2 runs (18 atoms, 32 k-points): 6 s (bands at 1 k-point) and 17 s (bands at 40 k-points) on 4 vCPUs (AMD EPYC).", "r²SCAN single point with band energies, 5 runs (18 atoms, 32 k-points): from 13 s (bands at 108 k-points) to 23 s (bands at 320 k-points) on 16 vCPUs (AMD EPYC), summing to 95 s.", "BoltzTraP2, band interpolation and Boltzmann transport (18 atoms, 2 bands, 554 irreducible k-points): 13 s on 4 vCPUs (AMD EPYC).", "Together these used 28 vCPU-minutes."]}}